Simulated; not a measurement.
{"material": "P6/mmm NbAu₂(10-10) on C222₁ Y₃TaO₇(110)", "family": "metals on semiconductors and insulators", "design": {"substrate": "Y3TaO7", "film": "NbAu2", "fit": 1}, "method": "One abrupt interface between two stoichiometric slabs in vacuum, at 0 K, with the film strained to the substrate. Indices are on the axes of each space group's standard setting. Each crystal was relaxed beforehand in r²SCAN+rVV10 in VASP. The learned potential PET-MAD ranked its faces and endings, and with D3 chose the arrangement, and but for magnetic metals and some other magnets set the film's thinning and inner displacements and each slab's far face, which DFT holds as they are. r²SCAN+rVV10 in our DFT code (PAW, 480 eV, dipole correction) relaxed up to 6 Å on each side of the interface, and the same atoms of each slab alone, for up to three pairs of endings. The values are those of the pair with the highest work of separation less the cost of its two cuts, which is the potential's less what the bare slabs gain in DFT. Band edges are those of the unstrained bulk crystals in HSE06, plus any spin–orbit shift from r²SCAN in VASP, lined up by the atoms' potentials in each slab's middle, and followed to the interface along any field there.", "check_against_measurements": {"summary": "The barriers were compared with published measurements on 249 pairs, whatever face was measured and with a pair's two barriers related by its measured gap, and were 0.45 eV off for electrons and 0.53 for holes (root mean square), with the largest misses on wide gaps. Their differences between two substrates under one metal beat predicting none, though for electrons only narrowly without the gaps of over 5 eV, but those between two metals on one substrate didn't: they were 0.44 eV off against 0.38, though 70% of those measured at 0.2 eV or more had the right sign. The works were compared with those of 62 pairs, mostly from liquid drops on ceramics or glass and then raised by 28% (the median by which the solid metals' calculated surface energies exceed their liquids' measured surface tensions), and were 0.76 J/m² too high on average, most of all on nitrides, SiC and diamond, and their differences were worse than predicting none (1.04 against 0.54 J/m²). The dipole is unchecked. Where two metals' barriers were calculated to differ by 0.65 eV or more, the measured difference was typically a third of that, so a ranking of metals is the calculation's, and may not hold in real contacts. The 25 electron barriers that were calculated at 0.6 eV or less, with 1.5 eV or more for holes, were 0.5 eV too low on average. About a fifth of the library was added after this comparison: most of its magnets, ordered alloys and semimetals, every crystal of over 24 atoms, and those with Pr, Nd or a noble gas. Eleven electron barriers with those metals, seven of them Cr's, were then 0.77 eV off, or 0.43 without Cr on BN, which was 2.2 eV too low. Three more were stopped unfinished.", "properties": {"electron barrier": {"bar": "missed, with an error in a change of substrate of 0.63 eV, against a bar of 0.40 and 1.31 for predicting no change", "least_change_taken_as_resolved": "0.65 eV"}, "hole barrier": {"bar": "missed, with an error in a change of substrate of 0.80 eV, against a bar of 0.40 and 1.71 for predicting no change", "least_change_taken_as_resolved": "0.8 eV"}}, "failed": {"a barrier's change between two metals on one substrate": "an error of 0.44 eV, against a bar of 0.40 and 0.38 for predicting no change", "work of separation": "an error in a change of 1.04 J/m², against a bar of 0.45 and 0.54 for predicting no change"}}, "known_limit": "Against measurements of liquid metals on crystals with a gap, this method's works of separation did worse than predicting no change. They are those of ideal, clean faces, and can be many times the measured ones, above all on diamond, SiC and nitrides.", "warnings": ["Nothing tests how far the two crystals would react in time, or whether this interface could be grown. Other faces, endings or oxygen contents can give very different values."], "caution": "Some of these results are doubtful; see the notes after them.", "substrate": {"formula": "Y3TaO7", "space_group": "C222_1", "lattice_lengths_A": [7.451, 10.467, 7.424], "face": "(110)", "cells_in_the_ending": 1, "outer_planes_before_relaxing": "O₃, Y₂ at 0.9 Å, Y₂ at 1.2 Å, O₃ at 1.9 Å (the cut goes through a plane of O₄, and leaves it partly filled, with O₃)", "on_the_relaxed_bare_face": "each element's outermost atom lies at a depth of 0.0 Å for O, 0.7 Å for Y and 4.0 Å for Ta", "hse06_gap_eV": 5.07, "r2scan_rvv10_gap_without_spin_orbit_coupling_eV": 4.06, "spin_orbit_coupling_included": true, "bare_ionisation_energy_eV": 7.1, "bare_electron_affinity_eV": 2.03}, "film": {"formula": "NbAu2", "space_group": "P6/mmm", "lattice_lengths_A": [4.65, 4.65, 2.733], "face": "(10-10)", "cells_in_the_ending": 1, "outer_planes_before_relaxing": "Nb, Au at 1.3 Å, Au at 2.7 Å", "on_the_relaxed_bare_face": "each element's outermost atom lies at a depth of 0.0 Å for Nb and 0.8 Å for Au", "note": "The lattice lengths are the unstrained crystal's, and the bare levels the strained film's.", "bare_work_function_eV": 4.04}, "fit": "7 cells of NbAu₂(10-10) on 2 of Y₃TaO₇(110), with [1-21-6] along [001], in 95.4 Å² and 195 atoms; the film is strained by +4.5% and +2.6% in the plane and −2.6% along its normal", "values": {"electron_barrier_eV": 0.78, "hole_barrier_eV": 4.29, "work_of_separation_J_per_m2": 2.57, "shortest_distance_across_A": 1.97, "interface_dipole_eV": 1.23}, "standard_errors": {}, "definitions": {"electron_barrier_eV": "The substrate's conduction edge less the Fermi level.", "hole_barrier_eV": "The Fermi level less the substrate's valence edge.", "work_of_separation_J_per_m2": "The energy to part the interface into two relaxed slabs, with the film still strained.", "shortest_distance_across_A": "The shortest distance between an atom of the substrate and one of the film.", "interface_dipole_eV": "How far joining raises the film's levels against the substrate's, from where a common vacuum level puts them."}, "search": ["the learned potential PET-MAD, with D3's dispersion, relaxed 96 placings of 6 pairs of endings, and has a work of separation of 2.78 J/m² for this one", "Y₃TaO₇ ends, before relaxing and in one cell of its face, in O₃, Y₂ at 0.9 Å, Y₂ at 1.2 Å, O₃ at 1.9 Å (the cut goes through a plane of O₄, and leaves it partly filled, with O₃)", "NbAu₂ ends, before relaxing and in one cell of its face, in Nb, Au at 1.3 Å, Au at 2.7 Å"], "other_endings": ["in the same DFT with Y₃TaO₇ ending in O, O₃ at 1.5 Å, Y₂Ta₂ at 1.9 Å, O₃ at 2.3 Å (the cut goes through a plane of O₂, and leaves it partly filled, with O), which ranks 0.68 J/m² behind: electron barrier 0.82 eV, hole barrier 4.24 eV, dipole +0.44 eV and work of separation 1.89 J/m², with a bare ionisation energy of 7.84 eV for Y₃TaO₇ and Nb–O nearest across (its joined cell's furthest atom, of O, moved 1.08 Å)", "in the same DFT with NbAu₂ ending in Au, Nb at 1.3 Å, Au at 2.7 Å, which ranks 0.95 J/m² behind: electron barrier 1.72 eV, hole barrier 3.34 eV, dipole +1.41 eV and work of separation 1.59 J/m², with a bare work function of 5.17 eV for NbAu₂ and Nb–O nearest across (its joined cell's furthest atom, of Au, moved 1.26 Å; less sure, for a rearranged joined cell)"], "bonding": "shortest distance across 1.97 Å (Nb–O, the film's atom first); contacts within 1.17 times their covalent radii and 0.7 Å of both atoms' shortest: Nb–O 7.3 per nm² at 1.97–2.22 Å, Au–Y 8.4 per nm² at 2.89–3.52 Å", "structure": {"cell_A": [[0.0, 7.424, 0.0], [-12.848, 0.0, 0.0], [0.0, 0.0, 43.2]], "symbols": "O O O O Ta Y Y Ta O O O O O O O Y Y Y Y O O O O O O O Ta Y Y Ta O O O O O O O Y Y Y Y O O O O O O O Ta Y Y Ta O O O O O O O Y Y Y Y O O O O O O O Ta Y Y Ta O O O O O O O Y Y Y Y O O O O O O O Ta Y Y Ta O O O O O O O Y Y Y Y O O O O O O O Ta Y Y Ta O O O O O O O Y Y Y Y O O O Au Au Nb Au Au Nb Au Au Nb Au Au Nb Au Au Nb Au Au Nb Au Au Nb Au Au Nb Au Au Nb Au Au Nb Au Au Nb Au Au Nb Au Au Nb Au Au Nb Au Au Nb Au Au Nb Au Au Nb Au Au Nb Au Au Nb Au Au Nb Au Au Nb", "substrate_atoms": 132, "positions_from_the_learned_potential_A": [[-2.69, 2.91, 6.74], [-0.21, 7.15, 7.9], [-2.59, 5.58, 8.01], [-0.15, 4.0, 7.91], [-2.07, 3.65, 8.21], [-5.45, 1.96, 8.35], [-5.04, 5.59, 8.35], [-2.02, 7.37, 8.53], [-3.85, 0.38, 8.18], [-1.39, 1.82, 8.88], [-4.04, 3.6, 8.96], [-2.01, 7.16, 10.38], [-1.88, 3.87, 10.41], [-5.35, 1.75, 10.47], [-5.31, 5.65, 10.53], [-1.06, 1.85, 11.2], [-4.02, 3.73, 11.2], [-4.31, 7.42, 11.65], [-0.93, 5.47, 11.61], [-3.12, 1.87, 12.22], [-3.02, 5.57, 12.28], [-0.11, 0.19, 12.48], [-0.23, 3.4, 12.58], [-4.43, 7.24, 13.98], [-0.52, 5.57, 14.06], [-4.48, 4.02, 14.13], [-6.36, 3.71, 14.46], [-3.38, 1.91, 14.47], [-2.93, 5.62, 14.47], [-6.37, 0.0, 14.48], [-1.83, 0.31, 14.81], [-5.79, 1.86, 14.88], [-1.87, 3.52, 14.96], [-6.07, 7.12, 16.36], [-6.2, 3.9, 16.46], [-3.29, 1.86, 16.66], [-3.2, 5.57, 16.72], [-5.39, 1.8, 17.29], [-1.99, 3.71, 17.35], [-2.22, 0.0, 17.66], [-5.24, 5.51, 17.72], [-1.0, 1.86, 18.29], [-0.92, 5.57, 18.35], [-4.43, 0.19, 18.55], [-4.56, 3.4, 18.65], [-2.34, 7.22, 20.07], [-4.82, 5.54, 20.17], [-2.36, 3.97, 20.13], [-4.22, 3.68, 20.52], [-1.28, 1.91, 20.46], [-0.85, 5.6, 20.5], [-4.28, 7.4, 20.54], [-6.16, 0.29, 20.83], [-3.68, 1.82, 20.94], [-6.17, 3.49, 21.03], [-4.11, 7.11, 22.52], [-3.99, 3.84, 22.56], [-1.17, 1.93, 22.67], [-1.19, 5.57, 22.66], [-3.21, 1.68, 23.33], [-6.29, 3.6, 23.33], [-12.85, 0.12, 23.4], [-3.14, 5.47, 23.87], [-5.18, 1.84, 24.39], [-5.35, 5.4, 24.42], [-2.09, 0.01, 24.46], [-9.12, 2.91, 6.74], [-6.64, 7.15, 7.9], [-9.01, 5.58, 8.01], [-6.57, 4.0, 7.91], [-8.49, 3.65, 8.21], [-11.88, 1.96, 8.35], [-11.46, 5.59, 8.35], [-8.44, 7.37, 8.53], [-10.27, 0.38, 8.18], [-7.81, 1.82, 8.88], [-10.46, 3.6, 8.96], [-8.43, 7.16, 10.38], [-8.3, 3.87, 10.41], [-11.77, 1.75, 10.47], [-11.73, 5.65, 10.53], [-7.48, 1.85, 11.2], [-10.44, 3.73, 11.2], [-10.74, 7.42, 11.65], [-7.36, 5.47, 11.61], [-9.54, 1.87, 12.22], [-9.45, 5.57, 12.28], [-6.53, 0.19, 12.48], [-6.66, 3.4, 12.58], [-10.86, 7.24, 13.98], [-6.94, 5.57, 14.06], [-10.91, 4.02, 14.13], [-12.79, 3.71, 14.46], [-9.8, 1.91, 14.47], [-9.35, 5.62, 14.47], [-12.79, 0.0, 14.48], [-8.25, 0.31, 14.81], [-12.22, 1.86, 14.88], [-8.3, 3.52, 14.96], [-12.5, 7.12, 16.36], [-12.62, 3.9, 16.46], [-9.71, 1.86, 16.66], [-9.63, 5.57, 16.72], [-11.81, 1.8, 17.29], [-8.41, 3.71, 17.35], [-8.64, 0.0, 17.66], [-11.66, 5.51, 17.72], [-7.43, 1.86, 18.29], [-7.34, 5.57, 18.35], [-10.85, 0.19, 18.55], [-10.98, 3.4, 18.65], [-8.79, 7.21, 20.12], [-11.23, 5.59, 20.17], [-8.77, 3.98, 20.15], [-10.64, 3.71, 20.5], [-7.68, 1.89, 20.52], [-7.25, 5.59, 20.55], [-10.69, 0.02, 20.53], [-12.59, 0.29, 20.96], [-10.09, 1.87, 20.97], [-12.59, 3.5, 20.95], [-10.55, 7.25, 22.55], [-10.48, 3.99, 22.54], [-7.57, 1.82, 22.77], [-7.6, 5.59, 22.76], [-9.66, 1.86, 23.39], [-12.77, 3.76, 23.24], [-6.46, 7.33, 23.73], [-9.67, 5.62, 23.88], [-11.72, 2.05, 24.28], [-12.03, 5.69, 24.47], [-8.65, 0.1, 24.74], [-10.52, 2.34, 36.46], [-8.68, 3.92, 35.22], [-11.43, 3.39, 33.96], [-8.67, 3.92, 32.57], [-6.84, 5.51, 31.39], [-9.61, 4.96, 30.06], [-10.38, 2.45, 28.7], [-8.57, 3.71, 25.78], [-11.48, 2.92, 26.15], [-12.36, 4.46, 36.46], [-10.52, 6.04, 35.22], [-0.42, 5.51, 33.96], [-10.51, 6.04, 32.57], [-8.67, 0.21, 31.39], [-11.47, 7.09, 30.0], [-12.51, 4.2, 28.65], [-10.37, 5.67, 27.34], [-0.06, 5.35, 26.2], [-8.69, 0.22, 36.46], [-6.85, 1.8, 35.22], [-9.6, 1.27, 33.96], [-6.84, 1.8, 32.57], [-5.0, 3.39, 31.39], [-7.74, 2.86, 30.05], [-8.76, 0.15, 28.83], [-7.02, 1.93, 27.38], [-9.58, 1.04, 26.44], [-5.02, 3.4, 36.46], [-3.18, 4.98, 35.22], [-5.93, 4.45, 33.96], [-3.17, 4.98, 32.57], [-1.33, 6.58, 31.39], [-4.05, 6.06, 29.97], [-4.96, 3.48, 28.68], [-3.16, 5.15, 27.17], [-5.9, 4.83, 26.24], [-6.85, 5.52, 36.46], [-5.01, 7.1, 35.22], [-7.76, 6.57, 33.96], [-5.0, 7.11, 32.57], [-3.17, 1.27, 31.39], [-5.91, 0.76, 30.01], [-6.94, 5.39, 28.77], [-5.06, 7.26, 27.35], [-7.81, 6.56, 26.53], [-3.18, 1.28, 36.46], [-1.34, 2.86, 35.22], [-4.09, 2.33, 33.96], [-1.33, 2.86, 32.57], [-12.35, 4.45, 31.39], [-2.24, 3.92, 30.0], [-3.07, 1.45, 28.69], [-1.78, 3.21, 25.7], [-4.41, 2.3, 26.21], [-1.35, 6.58, 36.46], [-12.35, 0.74, 35.22], [-2.25, 0.21, 33.96], [-12.34, 0.74, 32.57], [-10.51, 2.33, 31.39], [-0.43, 1.75, 29.98], [-1.3, 6.51, 28.71], [-12.31, 0.6, 27.31], [-2.18, 0.36, 26.36]], "relaxed_positions_A": [[-2.69, 2.91, 6.74], [-0.21, 7.15, 7.9], [-2.59, 5.58, 8.01], [-0.15, 4.0, 7.91], [-2.07, 3.65, 8.21], [-5.45, 1.96, 8.35], [-5.04, 5.59, 8.35], [-2.02, 7.37, 8.53], [-3.85, 0.38, 8.18], [-1.39, 1.82, 8.88], [-4.04, 3.6, 8.96], [-2.01, 7.16, 10.38], [-1.88, 3.87, 10.41], [-5.35, 1.75, 10.47], [-5.31, 5.65, 10.53], [-1.06, 1.85, 11.2], [-4.02, 3.73, 11.2], [-4.31, 7.42, 11.65], [-0.93, 5.47, 11.61], [-3.12, 1.87, 12.22], [-3.02, 5.57, 12.28], [-0.11, 0.19, 12.48], [-0.23, 3.4, 12.58], [-4.43, 7.24, 13.98], [-0.52, 5.57, 14.06], [-4.48, 4.02, 14.13], [-6.36, 3.71, 14.46], [-3.38, 1.91, 14.47], [-2.93, 5.62, 14.47], [-6.37, 0.0, 14.48], [-1.83, 0.31, 14.81], [-5.79, 1.86, 14.88], [-1.87, 3.52, 14.96], [-6.07, 7.12, 16.36], [-6.2, 3.9, 16.46], [-3.29, 1.86, 16.66], [-3.2, 5.57, 16.72], [-5.39, 1.8, 17.29], [-1.99, 3.71, 17.35], [-2.22, 0.0, 17.66], [-5.24, 5.51, 17.72], [-1.0, 1.86, 18.29], [-0.92, 5.57, 18.35], [-4.43, 0.19, 18.55], [-4.56, 3.4, 18.65], [-2.34, 7.23, 20.05], [-4.81, 5.54, 20.16], [-2.36, 3.96, 20.1], [-4.22, 3.69, 20.54], [-1.29, 1.91, 20.48], [-0.85, 5.6, 20.52], [-4.29, 7.4, 20.55], [-6.15, 0.31, 20.75], [-3.69, 1.82, 20.95], [-6.18, 3.49, 21.01], [-4.12, 7.09, 22.51], [-3.99, 3.86, 22.53], [-1.21, 1.95, 22.67], [-1.23, 5.53, 22.66], [-3.23, 1.65, 23.36], [-6.32, 3.61, 23.3], [-12.88, 0.16, 23.46], [-3.14, 5.46, 23.9], [-5.19, 1.9, 24.37], [-5.36, 5.33, 24.43], [-2.1, -0.01, 24.45], [-9.12, 2.91, 6.74], [-6.64, 7.15, 7.9], [-9.01, 5.58, 8.01], [-6.57, 4.0, 7.91], [-8.49, 3.65, 8.21], [-11.88, 1.96, 8.35], [-11.46, 5.59, 8.35], [-8.44, 7.37, 8.53], [-10.27, 0.38, 8.18], [-7.81, 1.82, 8.88], [-10.46, 3.6, 8.96], [-8.43, 7.16, 10.38], [-8.3, 3.87, 10.41], [-11.77, 1.75, 10.47], [-11.73, 5.65, 10.53], [-7.48, 1.85, 11.2], [-10.44, 3.73, 11.2], [-10.74, 7.42, 11.65], [-7.36, 5.47, 11.61], [-9.54, 1.87, 12.22], [-9.45, 5.57, 12.28], [-6.53, 0.19, 12.48], [-6.66, 3.4, 12.58], [-10.86, 7.24, 13.98], [-6.94, 5.57, 14.06], [-10.91, 4.02, 14.13], [-12.79, 3.71, 14.46], [-9.8, 1.91, 14.47], [-9.35, 5.62, 14.47], [-12.79, 0.0, 14.48], [-8.25, 0.31, 14.81], [-12.22, 1.86, 14.88], [-8.3, 3.52, 14.96], [-12.5, 7.12, 16.36], [-12.62, 3.9, 16.46], [-9.71, 1.86, 16.66], [-9.63, 5.57, 16.72], [-11.81, 1.8, 17.29], [-8.41, 3.71, 17.35], [-8.64, 0.0, 17.66], [-11.66, 5.51, 17.72], [-7.43, 1.86, 18.29], [-7.34, 5.57, 18.35], [-10.85, 0.19, 18.55], [-10.98, 3.4, 18.65], [-8.78, 7.22, 20.09], [-11.24, 5.59, 20.16], [-8.77, 3.98, 20.12], [-10.64, 3.72, 20.53], [-7.7, 1.89, 20.52], [-7.25, 5.61, 20.56], [-10.69, 0.01, 20.57], [-12.59, 0.3, 20.96], [-10.11, 1.87, 20.96], [-12.58, 3.5, 20.95], [-10.49, 7.21, 22.51], [-10.45, 3.99, 22.53], [-7.57, 1.81, 22.75], [-7.6, 5.61, 22.76], [-9.65, 1.82, 23.4], [-12.76, 3.75, 23.26], [-6.49, 7.34, 23.83], [-9.68, 5.6, 23.94], [-11.7, 2.01, 24.21], [-12.01, 5.71, 24.39], [-8.69, 0.11, 24.74], [-10.54, 2.3, 36.49], [-8.69, 3.88, 35.25], [-11.44, 3.35, 33.99], [-8.69, 3.88, 32.59], [-6.85, 5.47, 31.42], [-9.6, 4.92, 30.07], [-10.53, 2.34, 28.75], [-8.53, 3.69, 25.78], [-11.5, 2.89, 26.16], [-12.37, 4.42, 36.49], [-10.53, 6.0, 35.25], [-0.43, 5.47, 33.99], [-10.52, 6.0, 32.59], [-8.69, 0.17, 31.42], [-11.5, 7.02, 29.96], [-12.47, 4.26, 28.7], [-10.35, 5.71, 27.4], [0.1, 5.29, 26.18], [-8.7, 0.18, 36.49], [-6.86, 1.76, 35.25], [-9.61, 1.23, 33.99], [-6.85, 1.76, 32.59], [-5.02, 3.35, 31.42], [-7.8, 2.82, 29.99], [-8.76, 0.17, 28.86], [-7.0, 1.89, 27.4], [-9.58, 1.1, 26.48], [-5.03, 3.36, 36.49], [-3.19, 4.94, 35.25], [-5.94, 4.41, 33.99], [-3.18, 4.94, 32.59], [-1.34, 6.54, 31.42], [-4.05, 5.99, 29.97], [-4.99, 3.45, 28.7], [-3.18, 5.11, 27.18], [-5.92, 4.82, 26.26], [-6.86, 5.48, 36.49], [-5.02, 7.06, 35.25], [-7.77, 6.53, 33.99], [-5.01, 7.07, 32.59], [-3.18, 1.23, 31.42], [-5.94, 0.78, 30.03], [-6.95, 5.42, 28.8], [-5.07, 7.2, 27.44], [-7.83, 6.58, 26.55], [-3.19, 1.24, 36.49], [-1.35, 2.82, 35.25], [-4.1, 2.29, 33.99], [-1.34, 2.82, 32.59], [-12.36, 4.41, 31.42], [-2.27, 3.95, 29.94], [-3.11, 1.4, 28.75], [-1.75, 3.2, 25.75], [-4.4, 2.22, 26.25], [-1.36, 6.54, 36.49], [-12.36, 0.7, 35.25], [-2.27, 0.17, 33.99], [-12.36, 0.7, 32.59], [-10.52, 2.29, 31.42], [-0.44, 1.71, 30.0], [-1.33, 6.49, 28.72], [-12.39, 0.6, 27.31], [-2.31, 0.37, 26.38]], "largest_force_eV_per_A": 0.02}, "notes_on_the_results": {"warnings": ["Y₃TaO₇'s bare levels, and so the dipole, are those of its partly filled plane, and may be far from a real surface's. So may the line-up, where the crystals hardly bond.", "The joined cell has rearranged, moving an atom of Au in NbAu₂ by 1.8 Å, and another search could end elsewhere.", "The crystals have begun to react or mix, and the values include that. These atoms have lost at least half of their shortest bonds to their own crystal, and are bonded to the other: 1 Au of NbAu₂ (from Au to Y)."]}, "run_times": ["structure search with the learned potential PET-MAD and D3 (195 atoms): 859 s on 16 vCPUs (AMD EPYC).", "r²SCAN+rVV10 potentials and edges of a bulk crystal in our DFT code (22 atoms): 15 s on 16 vCPUs (AMD EPYC).", "HSE06 band edges of a bulk crystal in our DFT code (22 atoms): 13 s on 60 vCPUs (AMD EPYC).", "r²SCAN+rVV10 relaxation of a slab in our DFT code, 7 runs (63 to 195 atoms): 118 to 1,520 s each on 16 vCPUs (AMD EPYC, Intel Xeon).", "r²SCAN+rVV10 single point of a slab in our DFT code, 3 runs (195 atoms): 284 to 426 s each on 60 vCPUs (AMD EPYC, Intel Xeon).", "r²SCAN+rVV10 single point of a slab in our DFT code, 4 runs (63 to 132 atoms): 103 to 201 s each on 16 vCPUs (AMD EPYC)."]}